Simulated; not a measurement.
{"series": "Clusters of 3 atoms on α-cristobalite SiO₂(101) with 4.9 Si–H per nm²", "what_changes": "the metal", "about": "These values are gathered from the members' own records, and the series may have further members that aren't given here. A pair of members is compared in the methods that have both. The methods disagree on it if two put it in opposite orders, each by more than any stated margin, and it's otherwise too close to tell if one is within that margin. Signs are counted likewise. A percentage is null where the mean size is within the margin. Agreement between methods doesn't show that they're right.", "quantities": [{"quantity": "heaped less flat, for the whole cluster (positive if flat is lower), in eV", "methods_and_checks": ["Slab DFT in our DFT code, on the lowest flat and heaped clusters that a search with learned potentials and DFT found. Each semilocal method relaxed those, and any hybrid's or VASP's values are single points. A positive binding is a gain. One that breaks or much stretches a bond of the slab counts as reacted, and is used only where no other was found, or where most clusters react. A cluster is heaped if an atom sits on top of others, or stands over 1.2 Å above one and clearly further from the slab, so an upright one counts. Any other is called flat, and can be tilted, puckered or even three-dimensional. Either may be a saddle. This method missed our own marks against measurements. In r²SCAN+rVV10, dimers' binding on metals had a median error of 47% (0.09 eV; always guessing the measured median gives 34%), too strong in 6 of 14, with the right sign in 10 of 11 changes over 0.1 eV. Lone atoms' binding, nearly all on metals, had a median error of 26% (0.53 eV; always guessing the measured median gives 15%), too strong in 21 of 26, with the right sign in 48 of 62 changes over 0.1 eV. Whether the flat cluster of six is the lower gave the observed wetting in 50 of 59 pairs, and wrongly said 'wets' in 9 and 'does not wet' in 0, while guessing that metals alone are wetted gets 50. No nitride, silica or passivated face was among these. The search can miss a form's lowest cluster, and the slab, its mesh or a sheet's cell can be too small. A search of twice the effort from another seed, on 25 random pairs whose surface mostly stays intact, ended over 0.1 eV lower for 8 of 129 structures and as much higher for 1 (by at most 1.2 eV, or 11% of that one's binding against free atoms). It found 6 forms that the first hadn't, and missed 3. With a denser mesh (and a metal one layer thicker) or a wider sheet, the binding per atom of 12 clusters of four against free atoms moved by at most 0.09 eV (2%). Heaped less flat moved by at most 0.11 eV (10% of its mean size), but for one case whose new search missed the lowest heap, by 2.0 eV."], "members": [{"member": "Co", "note": "A reacted structure lies 0.9 eV lower in r²SCAN+rVV10. Its own record lists doubts.", "r²SCAN+rVV10": 0.82}, {"member": "Cu", "note": "A reacted structure lies 0.7 eV lower in r²SCAN+rVV10. Its own record lists doubts.", "r²SCAN+rVV10": 0.22, "PBEsol": 0.41, "rev-vdW-DF2": 0.08}, {"member": "W", "note": "A reacted structure lies 3.8 eV lower in r²SCAN+rVV10. Its own record lists doubts.", "r²SCAN+rVV10": 0.16, "rev-vdW-DF2": 0.0}], "agreement": {"margin": 0.05, "all methods": {"on_each_member's_sign": {"agree": 1, "disagree": 0, "too_close_to_tell": 1}, "on_each_pair's_order": {"agree": 1, "disagree": 0}}, "rev-vdW-DF2 against r²SCAN+rVV10": {"on_each_member's_sign": {"agree": 1, "disagree": 0, "too_close_to_tell": 1}, "on_each_pair's_order": {"agree": 1, "disagree": 0}, "mean_difference": -0.15, "mean_absolute_difference_as_percent_of_the_mean_size": 78.9, "mean_absolute_difference_in_changes_between_members_as_percent_of_their_mean_size": 33.3}}}, {"quantity": "binding per atom, against lone adatoms, in eV", "methods_and_checks": ["Slab DFT in our DFT code, on the lowest flat and heaped clusters that a search with learned potentials and DFT found. Each semilocal method relaxed those, and any hybrid's or VASP's values are single points. A positive binding is a gain. One that breaks or much stretches a bond of the slab counts as reacted, and is used only where no other was found, or where most clusters react. A cluster is heaped if an atom sits on top of others, or stands over 1.2 Å above one and clearly further from the slab, so an upright one counts. Any other is called flat, and can be tilted, puckered or even three-dimensional. Either may be a saddle. This method missed our own marks against measurements. In r²SCAN+rVV10, dimers' binding on metals had a median error of 47% (0.09 eV; always guessing the measured median gives 34%), too strong in 6 of 14, with the right sign in 10 of 11 changes over 0.1 eV. Lone atoms' binding, nearly all on metals, had a median error of 26% (0.53 eV; always guessing the measured median gives 15%), too strong in 21 of 26, with the right sign in 48 of 62 changes over 0.1 eV. Whether the flat cluster of six is the lower gave the observed wetting in 50 of 59 pairs, and wrongly said 'wets' in 9 and 'does not wet' in 0, while guessing that metals alone are wetted gets 50. No nitride, silica or passivated face was among these. The search can miss a form's lowest cluster, and the slab, its mesh or a sheet's cell can be too small. A search of twice the effort from another seed, on 25 random pairs whose surface mostly stays intact, ended over 0.1 eV lower for 8 of 129 structures and as much higher for 1 (by at most 1.2 eV, or 11% of that one's binding against free atoms). It found 6 forms that the first hadn't, and missed 3. With a denser mesh (and a metal one layer thicker) or a wider sheet, the binding per atom of 12 clusters of four against free atoms moved by at most 0.09 eV (2%). Heaped less flat moved by at most 0.11 eV (10% of its mean size), but for one case whose new search missed the lowest heap, by 2.0 eV."], "members": [{"member": "Co", "note": "A reacted structure lies 0.9 eV lower in r²SCAN+rVV10. Its own record lists doubts.", "r²SCAN+rVV10": 1.61, "PBEsol": 2.48, "rev-vdW-DF2": 2.13}, {"member": "Cu", "note": "A reacted structure lies 0.7 eV lower in r²SCAN+rVV10. Its own record lists doubts.", "r²SCAN+rVV10": 1.4, "PBEsol": 1.57, "rev-vdW-DF2": 1.3}, {"member": "Ir", "note": "The surface reacts, and a lower structure may well have been missed.", "r²SCAN+rVV10": 1.5, "PBEsol": 1.76, "rev-vdW-DF2": 1.67}, {"member": "Mo", "note": "A reacted structure lies 3.5 eV lower in r²SCAN+rVV10. Its own record lists doubts.", "r²SCAN+rVV10": 1.44}, {"member": "W", "note": "A reacted structure lies 3.8 eV lower in r²SCAN+rVV10. Its own record lists doubts.", "r²SCAN+rVV10": 2.62, "rev-vdW-DF2": 3.4}], "agreement": {"margin": 0.04, "all methods": {"on_each_member's_sign": {"agree": 4, "disagree": 0}, "on_each_pair's_order": {"agree": 6, "disagree": 0}}, "rev-vdW-DF2 against r²SCAN+rVV10": {"on_each_member's_sign": {"agree": 4, "disagree": 0}, "on_each_pair's_order": {"agree": 6, "disagree": 0}, "mean_difference": 0.342, "mean_absolute_difference_as_percent_of_the_mean_size": 22.0, "mean_absolute_difference_in_changes_between_members_as_percent_of_their_mean_size": 79.3}, "PBEsol against r²SCAN+rVV10": {"on_each_member's_sign": {"agree": 3, "disagree": 0}, "on_each_pair's_order": {"agree": 3, "disagree": 0}, "mean_difference": 0.433, "mean_absolute_difference_as_percent_of_the_mean_size": 28.8, "mean_absolute_difference_in_changes_between_members_as_percent_of_their_mean_size": 333.3}}}, {"quantity": "energy per atom over the bulk metal, in eV", "methods_and_checks": ["Slab DFT in our DFT code, on the lowest flat and heaped clusters that a search with learned potentials and DFT found. Each semilocal method relaxed those, and any hybrid's or VASP's values are single points. A positive binding is a gain. One that breaks or much stretches a bond of the slab counts as reacted, and is used only where no other was found, or where most clusters react. A cluster is heaped if an atom sits on top of others, or stands over 1.2 Å above one and clearly further from the slab, so an upright one counts. Any other is called flat, and can be tilted, puckered or even three-dimensional. Either may be a saddle. This method missed our own marks against measurements. In r²SCAN+rVV10, dimers' binding on metals had a median error of 47% (0.09 eV; always guessing the measured median gives 34%), too strong in 6 of 14, with the right sign in 10 of 11 changes over 0.1 eV. Lone atoms' binding, nearly all on metals, had a median error of 26% (0.53 eV; always guessing the measured median gives 15%), too strong in 21 of 26, with the right sign in 48 of 62 changes over 0.1 eV. Whether the flat cluster of six is the lower gave the observed wetting in 50 of 59 pairs, and wrongly said 'wets' in 9 and 'does not wet' in 0, while guessing that metals alone are wetted gets 50. No nitride, silica or passivated face was among these. The search can miss a form's lowest cluster, and the slab, its mesh or a sheet's cell can be too small. A search of twice the effort from another seed, on 25 random pairs whose surface mostly stays intact, ended over 0.1 eV lower for 8 of 129 structures and as much higher for 1 (by at most 1.2 eV, or 11% of that one's binding against free atoms). It found 6 forms that the first hadn't, and missed 3. With a denser mesh (and a metal one layer thicker) or a wider sheet, the binding per atom of 12 clusters of four against free atoms moved by at most 0.09 eV (2%). Heaped less flat moved by at most 0.11 eV (10% of its mean size), but for one case whose new search missed the lowest heap, by 2.0 eV."], "members": [{"member": "Co", "note": "A reacted structure lies 0.9 eV lower in r²SCAN+rVV10. Its own record lists doubts.", "r²SCAN+rVV10": 2.85, "PBEsol": 2.92, "rev-vdW-DF2": 2.84}, {"member": "Cu", "note": "A reacted structure lies 0.7 eV lower in r²SCAN+rVV10. Its own record lists doubts.", "r²SCAN+rVV10": 2.39, "PBEsol": 2.28, "rev-vdW-DF2": 2.13}, {"member": "Ir", "note": "The surface reacts, and a lower structure may well have been missed.", "r²SCAN+rVV10": 2.53, "PBEsol": 2.48, "rev-vdW-DF2": 2.48}, {"member": "Mo", "note": "A reacted structure lies 3.5 eV lower in r²SCAN+rVV10. Its own record lists doubts.", "r²SCAN+rVV10": 4.31}, {"member": "Rh", "note": "The surface reacts, and a lower structure may well have been missed.", "r²SCAN+rVV10": 2.16, "PBEsol": 2.1, "rev-vdW-DF2": 2.18}, {"member": "Ru", "note": "The surface reacts, and a lower structure may well have been missed.", "r²SCAN+rVV10": 2.92, "PBEsol": 2.85, "rev-vdW-DF2": 2.86}, {"member": "W", "note": "A reacted structure lies 3.8 eV lower in r²SCAN+rVV10. Its own record lists doubts.", "r²SCAN+rVV10": 5.31, "rev-vdW-DF2": 4.94}], "agreement": {"margin": 0.04, "all methods": {"on_each_member's_sign": {"agree": 6, "disagree": 0}, "on_each_pair's_order": {"agree": 13, "disagree": 2}}, "rev-vdW-DF2 against r²SCAN+rVV10": {"on_each_member's_sign": {"agree": 6, "disagree": 0}, "on_each_pair's_order": {"agree": 13, "disagree": 1, "too_close_to_tell": 1}, "mean_difference": -0.122, "mean_absolute_difference_as_percent_of_the_mean_size": 4.2, "mean_absolute_difference_in_changes_between_members_as_percent_of_their_mean_size": 15.3}, "PBEsol against r²SCAN+rVV10": {"on_each_member's_sign": {"agree": 5, "disagree": 0}, "on_each_pair's_order": {"agree": 9, "disagree": 1}, "mean_difference": -0.044, "mean_absolute_difference_as_percent_of_the_mean_size": 2.8, "mean_absolute_difference_in_changes_between_members_as_percent_of_their_mean_size": 19.2}}}]}